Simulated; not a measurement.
{"series": "Local modes of N_O(+1) across hosts", "what_changes": "the host", "about": "These values are gathered from the members' own records, and the series may have further members that aren't given here. A pair of members is compared in the methods that have both. The methods disagree on it if two put it in opposite orders, each by more than any stated margin, and it's otherwise too close to tell if one is within that margin. Signs are counted likewise. A percentage is null where the mean size is within the margin. Agreement between methods doesn't show that they're right.", "quantities": [{"quantity": "the harmonic wavenumber of the highest local vibrational mode of the defect's light atoms and their neighbours, in cm⁻¹", "methods_and_checks": ["Plane-wave PAW DFT in VASP, by finite displacements, in cells of 64 to 224 sites. Each method relaxes the defect itself, on one fixed lattice. A mode counts as local only outside the host's phonon bands, so a defect with none may still vibrate faster than one whose mode lies in a gap between them. Another method's value is for the mode that is highest in r²SCAN, though it may not be that method's own highest. It's r²SCAN's value times their ratio, which may be from a smaller cell or fewer k-points. A small v is a vacancy. For modes of heavier atoms, r²SCAN passed a check against 45 measured lines in semiconductors, with none in an oxide. It found no mode for one. Its harmonic values of the rest were 2.0% off on average and 9% at worst, and its changes between defects in one host were 8% off, with the right sign in 269 of the 270 that were over 3%. HSE06 was about 2% off, and PBEsol and RPBE 3 to 4% too low."], "members": [{"member": "Hf₀.₅Zr₀.₅O₂ in hafnia's polar orthorhombic form, with Hf and Zr in alternate (001) planes", "note": "In r²SCAN it lies 1% above the host's phonon bands, but so near them that the longest longitudinal optical waves, which the cell lacks, may reach it. The light atom with the largest share is N (44%), which is nearest to O at 1.54 Å and Hf at 2.15 Å.", "r²SCAN": 796.0, "HSE06": 857.0, "PBEsol": 804.0, "RPBE": 779.0}, {"member": "orthorhombic Si₂N₂O", "note": "In r²SCAN no such mode was found."}, {"member": "polar orthorhombic HfO₂", "note": "In r²SCAN it lies 2% above the host's phonon bands, but so near them that the longest longitudinal optical waves, which the cell lacks, may reach it. The light atom with the largest share is N (39%), which is nearest to O at 1.55 Å and Hf at 2.14 Å.", "r²SCAN": 799.0, "HSE06": 854.0, "PBEsol": 804.0, "RPBE": 783.0}, {"member": "α-quartz SiO₂", "note": "In r²SCAN it lies in the gap between the host's phonon bands, from 861 to 1062 cm⁻¹, but so near them that the longest longitudinal optical waves, which the cell lacks, may reach it. The light atom with the largest share is N (77%), which is nearest to Si at 1.79 Å and Si at 1.79 Å.", "r²SCAN": 898.0, "HSE06": 874.0, "PBEsol": 947.0, "RPBE": 920.0}, {"member": "β-Ga₂O₃", "note": "In r²SCAN no such mode was found."}], "agreement": {"margin": 10.0, "all methods": {"on_each_member's_sign": {"agree": 3, "disagree": 0}, "on_each_pair's_order": {"agree": 2, "disagree": 0, "too_close_to_tell": 1}}, "HSE06 against r²SCAN": {"on_each_member's_sign": {"agree": 3, "disagree": 0}, "on_each_pair's_order": {"agree": 2, "disagree": 0, "too_close_to_tell": 1}, "mean_difference": 30.7, "mean_absolute_difference_as_percent_of_the_mean_size": 5.6, "mean_absolute_difference_in_changes_between_members_as_percent_of_their_mean_size": 83.3}, "PBEsol against r²SCAN": {"on_each_member's_sign": {"agree": 3, "disagree": 0}, "on_each_pair's_order": {"agree": 2, "disagree": 0, "too_close_to_tell": 1}, "mean_difference": 20.7, "mean_absolute_difference_as_percent_of_the_mean_size": 2.5, "mean_absolute_difference_in_changes_between_members_as_percent_of_their_mean_size": 43.1}, "RPBE against r²SCAN": {"on_each_member's_sign": {"agree": 3, "disagree": 0}, "on_each_pair's_order": {"agree": 2, "disagree": 0, "too_close_to_tell": 1}, "mean_difference": -3.67, "mean_absolute_difference_as_percent_of_the_mean_size": 2.2, "mean_absolute_difference_in_changes_between_members_as_percent_of_their_mean_size": 38.2}}}]}